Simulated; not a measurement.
{"series": "Thermal ALD from Mo(C6H6)2 and CH3OH", "what_changes": "the film or its face", "about": "These values are gathered from the members' own records, and the series may have further members that aren't given here. A pair of members is compared in the methods that have both. The methods disagree on it if two put it in opposite orders, each by more than any stated margin, and it's otherwise too close to tell if one is within that margin. Signs are counted likewise. A percentage is null where the mean size is within the margin. Agreement between methods doesn't show that they're right.", "quantities": [{"quantity": "the lowest temperature at which the precursor by itself goes on depositing its metal, or a carbide, nitride, oxide or phosphide of it, in K", "methods_and_checks": ["Our own mean-field simulations of thermal ALD on one face of the film, every 25 °C from 50 to 650 °C, with rate constants from plane-wave DFT: rev-vdW-DF2's structures and vibrations, and each functional's single points. Doses are 10 Pa of the precursor for 2 s and 100 Pa of each co-reactant for 10 s. optB88-vdW is close kin to rev-vdW-DF2, and RPBE has no dispersion, which can give a molecule a false barrier to landing. The model has only the film's own surface and buries free carbon only where a quantity says so, so it can miss the decomposition that ends a real window. It assumes that by-products never return, so that an uphill cycle can run, that a dose of Si or B limits itself, and that just one layer of a compound film can react in a cycle, and mixes freely. It also assumes that H and a co-reactant's own species don't crowd the precursor's, though in DFT's layers they do. Many windows rest on that, so a note gives rev-vdW-DF2's value with shared crowding where it differs. Each cycle has its own list of steps, whose choice can change a carbon-bearing precursor's growth hundreds of times, and decide whether there is any. A full layer can jam, since a step's products need their whole size in it, which can give a false lack of growth. Growth can be very sensitive to those sizes: making one residue 7% smaller cut one cycle's a hundredfold, and giving fragments that differ only in H their own sizes, in place of one, moved some onsets by over 200 K, in several functionals alike. Growth counts as the film's where it's near its composition, the precursor doesn't go on depositing with its residues, and no one foreign solid stays favoured, with over one atom a nm² of its foreign elements on the face, through all the doses (in unlimited growth, the precursor's) of the last cycle, or of most of the last ones where they swing. One usually is after some dose, so a real film may be impure. Growth doesn't count as self-limited where a longer dose of the precursor, or of a co-reactant with Al or Zn, was found to raise the deposit steeply, to several layers. All four functionals put every checked deposition from a halide, a carbonyl or RuO4 too far uphill, by about half of its enthalpy's mean size, so a lack of growth, or etching, may be false even where they agree. This model missed our pass mark against published processes (70% of each outcome right, and temperatures within 50 K, better than guessing their median and 75% in order). So did an earlier version, whose cases guided its changes. It ran at its own doses, on flat faces, and is fitted to no case, but wasn't built blind to any. Growth counted, self-limited or not, at any temperature that the paper tried, unless one foreign solid stayed favoured. The figures are rev-vdW-DF2's. Its new cases are too few for a pass. Of 6 processes that grew the metal, it grew it in 3, but all of those are just old cases with one more dose. In 6 that grew an oxide or a nitride, it grew no metal, but nothing else either. For 7 precursors, its temperatures of decomposition were a mean 219 K from the published ones (42% of the absolute temperature; +162 K with its sign), or 120 K (23%; +40 K) if their carbon can become graphite, against 85 K for guessing their median. Many of the published ones are only upper bounds, and one is disputed. On the old cases, which are no test of the changes, it grew the metal in 19 of the 24 that did (RPBE in 4, and rev-vdW-DF2 in 2 if every adsorbate crowds every other), and wrongly in 3 of the 11 that didn't. It was off by 78 K (16%; +58 K) in 18 lowest reported temperatures of growth, against 47 K for guessing, and by 267 K (50%; +255 K) in 8 of decomposition, or 126 K (24%; +37 K) with graphite, against 86 K. Temperatures outside 50 to 650 °C count as those ends, and without graphite 9 of the 15 precursors didn't decompose below 650 °C. Most of the processes that grew the metal burn the ligands of Ru, Rh or Ir, and none confirms the model's growth from a chloride, or of a silicide or an aluminide. The model also missed our pass mark on published processes for Co, Cu, Ni, Pt, W and four nitrides, with no silicide or aluminide among them. They were listed beforehand, but the model was then changed after runs on closely related cycles, and a few weren't calculated. In rev-vdW-DF2 it grew the metal in 13 of 15 that did (7 if every adsorbate crowds every other, and 4 in RPBE), though two of those were only a Cu precursor's own decomposition. The count stayed at 13 until more of nitrogen's steps were added, which made it 14, but that came after these results had been seen, so the gain is no test. It grew the metal in just 2 of 12 more that had been set aside as poorer tests. It grew a conducting nitride in 2 of 10 that did, and only from 450 °C. Of 28 that gave an oxide, another nitride or nothing, it wrongly grew the conductor in 11 (4 with that crowding), and nothing in 14. With O₂ or O₃ as the only co-reactant, all 12 processes of Co, Cu, Ni and W really gave oxides, but it gave the metal in 7. It was off by a mean 122 K (23% of the absolute temperature; +89 K with its sign) in 11 lowest reported temperatures of growth, most of all on the nitrides, against 79 K for guessing their median. In 11 temperatures of decomposition, many only bounds and none on Cu or Ni, it was off by 264 K (51%; +264 K), or 135 K (26%; +84 K) with graphite, against 66 K. Those figures count as 650 °C the 2 that didn't grow below that, and the 7 that didn't decompose (1 with graphite)."], "members": [{"member": "Mo(110)", "note": "Perhaps lower in RPBE. The precursor's carbon has no sink in the model's main runs, so any that stays shuts the face, and limits the growth by assumption. A lack of deposition by the precursor alone, or a window's upper end, is therefore no sign that it's stable. In the other limit, if its carbon can also become graphite with no barrier, which may be too easy, the precursor alone first goes on depositing at 150 °C in rev-vdW-DF2. Only bare C atoms and chains become graphite, so any other fragments can jam the face, and delay that by over 100 K."}, {"member": "Mo(111)", "note": "No temperature can be given in rev-vdW-DF2, r²SCAN+rVV10, optB88-vdW and RPBE. The precursor's carbon has no sink in the model's main runs, so any that stays shuts the face, and limits the growth by assumption. A lack of deposition by the precursor alone, or a window's upper end, is therefore no sign that it's stable. In the other limit, if its carbon can also become graphite with no barrier, which may be too easy, the precursor alone first goes on depositing at 250 °C in rev-vdW-DF2. Only bare C atoms and chains become graphite, so any other fragments can jam the face, and delay that by over 100 K."}, {"member": "Mo(321)", "note": "No temperature can be given in rev-vdW-DF2 and r²SCAN+rVV10. In the model all sites are alike, and each fragment and top has the best place that was found, so on this face every site can act as the step's edge, and the terraces have no paths of their own. As the precursor lands, a ligand already lets go of much of its hold on the metal, so its binding includes that, and its first barriers aren't those of the whole molecule. Whether a search finds such a form is partly chance, and can make similar precursors' binding differ by over 2 eV. The precursor's carbon has no sink in the model's main runs, so any that stays shuts the face, and limits the growth by assumption. A lack of deposition by the precursor alone, or a window's upper end, is therefore no sign that it's stable. In the other limit, if its carbon can also become graphite with no barrier, which may be too easy, the precursor alone first goes on depositing at 150 °C in rev-vdW-DF2. Only bare C atoms and chains become graphite, so any other fragments can jam the face, and delay that by over 100 K. Near or below the simulated amounts of C*, DFT's layers rebuild the face or react, so their saturation is unsure, and a real face may go on reacting."}]}, {"quantity": "the lowest temperature at which one dose of the precursor by itself leaves a C atom a nm² in broken ligands, in K", "methods_and_checks": ["Our own mean-field simulations of thermal ALD on one face of the film, every 25 °C from 50 to 650 °C, with rate constants from plane-wave DFT: rev-vdW-DF2's structures and vibrations, and each functional's single points. Doses are 10 Pa of the precursor for 2 s and 100 Pa of each co-reactant for 10 s. optB88-vdW is close kin to rev-vdW-DF2, and RPBE has no dispersion, which can give a molecule a false barrier to landing. The model has only the film's own surface and buries free carbon only where a quantity says so, so it can miss the decomposition that ends a real window. It assumes that by-products never return, so that an uphill cycle can run, that a dose of Si or B limits itself, and that just one layer of a compound film can react in a cycle, and mixes freely. It also assumes that H and a co-reactant's own species don't crowd the precursor's, though in DFT's layers they do. Many windows rest on that, so a note gives rev-vdW-DF2's value with shared crowding where it differs. Each cycle has its own list of steps, whose choice can change a carbon-bearing precursor's growth hundreds of times, and decide whether there is any. A full layer can jam, since a step's products need their whole size in it, which can give a false lack of growth. Growth can be very sensitive to those sizes: making one residue 7% smaller cut one cycle's a hundredfold, and giving fragments that differ only in H their own sizes, in place of one, moved some onsets by over 200 K, in several functionals alike. Growth counts as the film's where it's near its composition, the precursor doesn't go on depositing with its residues, and no one foreign solid stays favoured, with over one atom a nm² of its foreign elements on the face, through all the doses (in unlimited growth, the precursor's) of the last cycle, or of most of the last ones where they swing. One usually is after some dose, so a real film may be impure. Growth doesn't count as self-limited where a longer dose of the precursor, or of a co-reactant with Al or Zn, was found to raise the deposit steeply, to several layers. All four functionals put every checked deposition from a halide, a carbonyl or RuO4 too far uphill, by about half of its enthalpy's mean size, so a lack of growth, or etching, may be false even where they agree. This model missed our pass mark against published processes (70% of each outcome right, and temperatures within 50 K, better than guessing their median and 75% in order). So did an earlier version, whose cases guided its changes. It ran at its own doses, on flat faces, and is fitted to no case, but wasn't built blind to any. Growth counted, self-limited or not, at any temperature that the paper tried, unless one foreign solid stayed favoured. The figures are rev-vdW-DF2's. Its new cases are too few for a pass. Of 6 processes that grew the metal, it grew it in 3, but all of those are just old cases with one more dose. In 6 that grew an oxide or a nitride, it grew no metal, but nothing else either. For 7 precursors, its temperatures of decomposition were a mean 219 K from the published ones (42% of the absolute temperature; +162 K with its sign), or 120 K (23%; +40 K) if their carbon can become graphite, against 85 K for guessing their median. Many of the published ones are only upper bounds, and one is disputed. On the old cases, which are no test of the changes, it grew the metal in 19 of the 24 that did (RPBE in 4, and rev-vdW-DF2 in 2 if every adsorbate crowds every other), and wrongly in 3 of the 11 that didn't. It was off by 78 K (16%; +58 K) in 18 lowest reported temperatures of growth, against 47 K for guessing, and by 267 K (50%; +255 K) in 8 of decomposition, or 126 K (24%; +37 K) with graphite, against 86 K. Temperatures outside 50 to 650 °C count as those ends, and without graphite 9 of the 15 precursors didn't decompose below 650 °C. Most of the processes that grew the metal burn the ligands of Ru, Rh or Ir, and none confirms the model's growth from a chloride, or of a silicide or an aluminide. The model also missed our pass mark on published processes for Co, Cu, Ni, Pt, W and four nitrides, with no silicide or aluminide among them. They were listed beforehand, but the model was then changed after runs on closely related cycles, and a few weren't calculated. In rev-vdW-DF2 it grew the metal in 13 of 15 that did (7 if every adsorbate crowds every other, and 4 in RPBE), though two of those were only a Cu precursor's own decomposition. The count stayed at 13 until more of nitrogen's steps were added, which made it 14, but that came after these results had been seen, so the gain is no test. It grew the metal in just 2 of 12 more that had been set aside as poorer tests. It grew a conducting nitride in 2 of 10 that did, and only from 450 °C. Of 28 that gave an oxide, another nitride or nothing, it wrongly grew the conductor in 11 (4 with that crowding), and nothing in 14. With O₂ or O₃ as the only co-reactant, all 12 processes of Co, Cu, Ni and W really gave oxides, but it gave the metal in 7. It was off by a mean 122 K (23% of the absolute temperature; +89 K with its sign) in 11 lowest reported temperatures of growth, most of all on the nitrides, against 79 K for guessing their median. In 11 temperatures of decomposition, many only bounds and none on Cu or Ni, it was off by 264 K (51%; +264 K), or 135 K (26%; +84 K) with graphite, against 66 K. Those figures count as 650 °C the 2 that didn't grow below that, and the 7 that didn't decompose (1 with graphite)."], "members": [{"member": "Mo(110)", "note": "Perhaps lower in rev-vdW-DF2, r²SCAN+rVV10, optB88-vdW and RPBE. The precursor's carbon has no sink in the model's main runs, so any that stays shuts the face, and limits the growth by assumption. A lack of deposition by the precursor alone, or a window's upper end, is therefore no sign that it's stable. In the other limit, if its carbon can also become graphite with no barrier, which may be too easy, the precursor alone first goes on depositing at 150 °C in rev-vdW-DF2. Only bare C atoms and chains become graphite, so any other fragments can jam the face, and delay that by over 100 K."}, {"member": "Mo(111)", "note": "None up to 923 K in RPBE. Perhaps lower in rev-vdW-DF2, r²SCAN+rVV10 and optB88-vdW. The precursor's carbon has no sink in the model's main runs, so any that stays shuts the face, and limits the growth by assumption. A lack of deposition by the precursor alone, or a window's upper end, is therefore no sign that it's stable. In the other limit, if its carbon can also become graphite with no barrier, which may be too easy, the precursor alone first goes on depositing at 250 °C in rev-vdW-DF2. Only bare C atoms and chains become graphite, so any other fragments can jam the face, and delay that by over 100 K."}, {"member": "Mo(321)", "note": "Perhaps lower in rev-vdW-DF2, r²SCAN+rVV10, optB88-vdW and RPBE. In the model all sites are alike, and each fragment and top has the best place that was found, so on this face every site can act as the step's edge, and the terraces have no paths of their own. As the precursor lands, a ligand already lets go of much of its hold on the metal, so its binding includes that, and its first barriers aren't those of the whole molecule. Whether a search finds such a form is partly chance, and can make similar precursors' binding differ by over 2 eV. The precursor's carbon has no sink in the model's main runs, so any that stays shuts the face, and limits the growth by assumption. A lack of deposition by the precursor alone, or a window's upper end, is therefore no sign that it's stable. In the other limit, if its carbon can also become graphite with no barrier, which may be too easy, the precursor alone first goes on depositing at 150 °C in rev-vdW-DF2. Only bare C atoms and chains become graphite, so any other fragments can jam the face, and delay that by over 100 K. Near or below the simulated amounts of C*, DFT's layers rebuild the face or react, so their saturation is unsure, and a real face may go on reacting."}]}, {"quantity": "the lowest temperature at which the precursor by itself goes on depositing if its carbon can also become graphite with no barrier, in K", "methods_and_checks": ["Our own mean-field simulations of thermal ALD on one face of the film, every 25 °C from 50 to 650 °C, with rate constants from plane-wave DFT: rev-vdW-DF2's structures and vibrations, and each functional's single points. Doses are 10 Pa of the precursor for 2 s and 100 Pa of each co-reactant for 10 s. optB88-vdW is close kin to rev-vdW-DF2, and RPBE has no dispersion, which can give a molecule a false barrier to landing. The model has only the film's own surface and buries free carbon only where a quantity says so, so it can miss the decomposition that ends a real window. It assumes that by-products never return, so that an uphill cycle can run, that a dose of Si or B limits itself, and that just one layer of a compound film can react in a cycle, and mixes freely. It also assumes that H and a co-reactant's own species don't crowd the precursor's, though in DFT's layers they do. Many windows rest on that, so a note gives rev-vdW-DF2's value with shared crowding where it differs. Each cycle has its own list of steps, whose choice can change a carbon-bearing precursor's growth hundreds of times, and decide whether there is any. A full layer can jam, since a step's products need their whole size in it, which can give a false lack of growth. Growth can be very sensitive to those sizes: making one residue 7% smaller cut one cycle's a hundredfold, and giving fragments that differ only in H their own sizes, in place of one, moved some onsets by over 200 K, in several functionals alike. Growth counts as the film's where it's near its composition, the precursor doesn't go on depositing with its residues, and no one foreign solid stays favoured, with over one atom a nm² of its foreign elements on the face, through all the doses (in unlimited growth, the precursor's) of the last cycle, or of most of the last ones where they swing. One usually is after some dose, so a real film may be impure. Growth doesn't count as self-limited where a longer dose of the precursor, or of a co-reactant with Al or Zn, was found to raise the deposit steeply, to several layers. All four functionals put every checked deposition from a halide, a carbonyl or RuO4 too far uphill, by about half of its enthalpy's mean size, so a lack of growth, or etching, may be false even where they agree. This model missed our pass mark against published processes (70% of each outcome right, and temperatures within 50 K, better than guessing their median and 75% in order). So did an earlier version, whose cases guided its changes. It ran at its own doses, on flat faces, and is fitted to no case, but wasn't built blind to any. Growth counted, self-limited or not, at any temperature that the paper tried, unless one foreign solid stayed favoured. The figures are rev-vdW-DF2's. Its new cases are too few for a pass. Of 6 processes that grew the metal, it grew it in 3, but all of those are just old cases with one more dose. In 6 that grew an oxide or a nitride, it grew no metal, but nothing else either. For 7 precursors, its temperatures of decomposition were a mean 219 K from the published ones (42% of the absolute temperature; +162 K with its sign), or 120 K (23%; +40 K) if their carbon can become graphite, against 85 K for guessing their median. Many of the published ones are only upper bounds, and one is disputed. On the old cases, which are no test of the changes, it grew the metal in 19 of the 24 that did (RPBE in 4, and rev-vdW-DF2 in 2 if every adsorbate crowds every other), and wrongly in 3 of the 11 that didn't. It was off by 78 K (16%; +58 K) in 18 lowest reported temperatures of growth, against 47 K for guessing, and by 267 K (50%; +255 K) in 8 of decomposition, or 126 K (24%; +37 K) with graphite, against 86 K. Temperatures outside 50 to 650 °C count as those ends, and without graphite 9 of the 15 precursors didn't decompose below 650 °C. Most of the processes that grew the metal burn the ligands of Ru, Rh or Ir, and none confirms the model's growth from a chloride, or of a silicide or an aluminide. The model also missed our pass mark on published processes for Co, Cu, Ni, Pt, W and four nitrides, with no silicide or aluminide among them. They were listed beforehand, but the model was then changed after runs on closely related cycles, and a few weren't calculated. In rev-vdW-DF2 it grew the metal in 13 of 15 that did (7 if every adsorbate crowds every other, and 4 in RPBE), though two of those were only a Cu precursor's own decomposition. The count stayed at 13 until more of nitrogen's steps were added, which made it 14, but that came after these results had been seen, so the gain is no test. It grew the metal in just 2 of 12 more that had been set aside as poorer tests. It grew a conducting nitride in 2 of 10 that did, and only from 450 °C. Of 28 that gave an oxide, another nitride or nothing, it wrongly grew the conductor in 11 (4 with that crowding), and nothing in 14. With O₂ or O₃ as the only co-reactant, all 12 processes of Co, Cu, Ni and W really gave oxides, but it gave the metal in 7. It was off by a mean 122 K (23% of the absolute temperature; +89 K with its sign) in 11 lowest reported temperatures of growth, most of all on the nitrides, against 79 K for guessing their median. In 11 temperatures of decomposition, many only bounds and none on Cu or Ni, it was off by 264 K (51%; +264 K), or 135 K (26%; +84 K) with graphite, against 66 K. Those figures count as 650 °C the 2 that didn't grow below that, and the 7 that didn't decompose (1 with graphite)."], "members": [{"member": "Mo(110)", "note": "Perhaps lower in RPBE. The precursor's carbon has no sink in the model's main runs, so any that stays shuts the face, and limits the growth by assumption. A lack of deposition by the precursor alone, or a window's upper end, is therefore no sign that it's stable. In the other limit, if its carbon can also become graphite with no barrier, which may be too easy, the precursor alone first goes on depositing at 150 °C in rev-vdW-DF2. Only bare C atoms and chains become graphite, so any other fragments can jam the face, and delay that by over 100 K.", "rev-vdW-DF2": 423.0, "r²SCAN+rVV10": 423.0, "optB88-vdW": 423.0}, {"member": "Mo(111)", "note": "No temperature can be given in RPBE. The precursor's carbon has no sink in the model's main runs, so any that stays shuts the face, and limits the growth by assumption. A lack of deposition by the precursor alone, or a window's upper end, is therefore no sign that it's stable. In the other limit, if its carbon can also become graphite with no barrier, which may be too easy, the precursor alone first goes on depositing at 250 °C in rev-vdW-DF2. Only bare C atoms and chains become graphite, so any other fragments can jam the face, and delay that by over 100 K.", "optB88-vdW": 498.0}, {"member": "Mo(321)", "note": "In the model all sites are alike, and each fragment and top has the best place that was found, so on this face every site can act as the step's edge, and the terraces have no paths of their own. As the precursor lands, a ligand already lets go of much of its hold on the metal, so its binding includes that, and its first barriers aren't those of the whole molecule. Whether a search finds such a form is partly chance, and can make similar precursors' binding differ by over 2 eV. The precursor's carbon has no sink in the model's main runs, so any that stays shuts the face, and limits the growth by assumption. A lack of deposition by the precursor alone, or a window's upper end, is therefore no sign that it's stable. In the other limit, if its carbon can also become graphite with no barrier, which may be too easy, the precursor alone first goes on depositing at 150 °C in rev-vdW-DF2. Only bare C atoms and chains become graphite, so any other fragments can jam the face, and delay that by over 100 K. Near or below the simulated amounts of C*, DFT's layers rebuild the face or react, so their saturation is unsure, and a real face may go on reacting.", "rev-vdW-DF2": 423.0, "r²SCAN+rVV10": 473.0, "optB88-vdW": 448.0}]}, {"quantity": "the width of the film's window of self-limited growth up to 400 °C, in K (25 for each temperature in it)", "methods_and_checks": ["Our own mean-field simulations of thermal ALD on one face of the film, every 25 °C from 50 to 650 °C, with rate constants from plane-wave DFT: rev-vdW-DF2's structures and vibrations, and each functional's single points. Doses are 10 Pa of the precursor for 2 s and 100 Pa of each co-reactant for 10 s. optB88-vdW is close kin to rev-vdW-DF2, and RPBE has no dispersion, which can give a molecule a false barrier to landing. The model has only the film's own surface and buries free carbon only where a quantity says so, so it can miss the decomposition that ends a real window. It assumes that by-products never return, so that an uphill cycle can run, that a dose of Si or B limits itself, and that just one layer of a compound film can react in a cycle, and mixes freely. It also assumes that H and a co-reactant's own species don't crowd the precursor's, though in DFT's layers they do. Many windows rest on that, so a note gives rev-vdW-DF2's value with shared crowding where it differs. Each cycle has its own list of steps, whose choice can change a carbon-bearing precursor's growth hundreds of times, and decide whether there is any. A full layer can jam, since a step's products need their whole size in it, which can give a false lack of growth. Growth can be very sensitive to those sizes: making one residue 7% smaller cut one cycle's a hundredfold, and giving fragments that differ only in H their own sizes, in place of one, moved some onsets by over 200 K, in several functionals alike. Growth counts as the film's where it's near its composition, the precursor doesn't go on depositing with its residues, and no one foreign solid stays favoured, with over one atom a nm² of its foreign elements on the face, through all the doses (in unlimited growth, the precursor's) of the last cycle, or of most of the last ones where they swing. One usually is after some dose, so a real film may be impure. Growth doesn't count as self-limited where a longer dose of the precursor, or of a co-reactant with Al or Zn, was found to raise the deposit steeply, to several layers. All four functionals put every checked deposition from a halide, a carbonyl or RuO4 too far uphill, by about half of its enthalpy's mean size, so a lack of growth, or etching, may be false even where they agree. This model missed our pass mark against published processes (70% of each outcome right, and temperatures within 50 K, better than guessing their median and 75% in order). So did an earlier version, whose cases guided its changes. It ran at its own doses, on flat faces, and is fitted to no case, but wasn't built blind to any. Growth counted, self-limited or not, at any temperature that the paper tried, unless one foreign solid stayed favoured. The figures are rev-vdW-DF2's. Its new cases are too few for a pass. Of 6 processes that grew the metal, it grew it in 3, but all of those are just old cases with one more dose. In 6 that grew an oxide or a nitride, it grew no metal, but nothing else either. For 7 precursors, its temperatures of decomposition were a mean 219 K from the published ones (42% of the absolute temperature; +162 K with its sign), or 120 K (23%; +40 K) if their carbon can become graphite, against 85 K for guessing their median. Many of the published ones are only upper bounds, and one is disputed. On the old cases, which are no test of the changes, it grew the metal in 19 of the 24 that did (RPBE in 4, and rev-vdW-DF2 in 2 if every adsorbate crowds every other), and wrongly in 3 of the 11 that didn't. It was off by 78 K (16%; +58 K) in 18 lowest reported temperatures of growth, against 47 K for guessing, and by 267 K (50%; +255 K) in 8 of decomposition, or 126 K (24%; +37 K) with graphite, against 86 K. Temperatures outside 50 to 650 °C count as those ends, and without graphite 9 of the 15 precursors didn't decompose below 650 °C. Most of the processes that grew the metal burn the ligands of Ru, Rh or Ir, and none confirms the model's growth from a chloride, or of a silicide or an aluminide. The model also missed our pass mark on published processes for Co, Cu, Ni, Pt, W and four nitrides, with no silicide or aluminide among them. They were listed beforehand, but the model was then changed after runs on closely related cycles, and a few weren't calculated. In rev-vdW-DF2 it grew the metal in 13 of 15 that did (7 if every adsorbate crowds every other, and 4 in RPBE), though two of those were only a Cu precursor's own decomposition. The count stayed at 13 until more of nitrogen's steps were added, which made it 14, but that came after these results had been seen, so the gain is no test. It grew the metal in just 2 of 12 more that had been set aside as poorer tests. It grew a conducting nitride in 2 of 10 that did, and only from 450 °C. Of 28 that gave an oxide, another nitride or nothing, it wrongly grew the conductor in 11 (4 with that crowding), and nothing in 14. With O₂ or O₃ as the only co-reactant, all 12 processes of Co, Cu, Ni and W really gave oxides, but it gave the metal in 7. It was off by a mean 122 K (23% of the absolute temperature; +89 K with its sign) in 11 lowest reported temperatures of growth, most of all on the nitrides, against 79 K for guessing their median. In 11 temperatures of decomposition, many only bounds and none on Cu or Ni, it was off by 264 K (51%; +264 K), or 135 K (26%; +84 K) with graphite, against 66 K. Those figures count as 650 °C the 2 that didn't grow below that, and the 7 that didn't decompose (1 with graphite)."], "members": [{"member": "Mo(110)", "note": "The precursor's carbon has no sink in the model's main runs, so any that stays shuts the face, and limits the growth by assumption. A lack of deposition by the precursor alone, or a window's upper end, is therefore no sign that it's stable. In the other limit, if its carbon can also become graphite with no barrier, which may be too easy, the precursor alone first goes on depositing at 150 °C in rev-vdW-DF2. Only bare C atoms and chains become graphite, so any other fragments can jam the face, and delay that by over 100 K. Near or below the simulated amounts of O*, DFT's layers rebuild the face or react, so their saturation is unsure, and a real face may go on reacting.", "rev-vdW-DF2": 0.0, "r²SCAN+rVV10": 0.0, "optB88-vdW": 0.0, "RPBE": 0.0}, {"member": "Mo(111)", "note": "The precursor's carbon has no sink in the model's main runs, so any that stays shuts the face, and limits the growth by assumption. A lack of deposition by the precursor alone, or a window's upper end, is therefore no sign that it's stable. In the other limit, if its carbon can also become graphite with no barrier, which may be too easy, the precursor alone first goes on depositing at 250 °C in rev-vdW-DF2. Only bare C atoms and chains become graphite, so any other fragments can jam the face, and delay that by over 100 K.", "rev-vdW-DF2": 0.0, "r²SCAN+rVV10": 0.0, "optB88-vdW": 0.0, "RPBE": 0.0}, {"member": "Mo(321)", "note": "In the model all sites are alike, and each fragment and top has the best place that was found, so on this face every site can act as the step's edge, and the terraces have no paths of their own. As the precursor lands, a ligand already lets go of much of its hold on the metal, so its binding includes that, and its first barriers aren't those of the whole molecule. Whether a search finds such a form is partly chance, and can make similar precursors' binding differ by over 2 eV. The precursor's carbon has no sink in the model's main runs, so any that stays shuts the face, and limits the growth by assumption. A lack of deposition by the precursor alone, or a window's upper end, is therefore no sign that it's stable. In the other limit, if its carbon can also become graphite with no barrier, which may be too easy, the precursor alone first goes on depositing at 150 °C in rev-vdW-DF2. Only bare C atoms and chains become graphite, so any other fragments can jam the face, and delay that by over 100 K. Near or below the simulated amounts of C*, DFT's layers rebuild the face or react, so their saturation is unsure, and a real face may go on reacting.", "rev-vdW-DF2": 0.0, "r²SCAN+rVV10": 0.0, "optB88-vdW": 0.0, "RPBE": 0.0}], "agreement": {"margin": 25.0, "all methods but RPBE": {"on_each_member's_sign": {"agree": 0, "disagree": 0, "too_close_to_tell": 3}, "on_each_pair's_order": {"agree": 0, "disagree": 0, "too_close_to_tell": 3}}, "all methods": {"on_each_member's_sign": {"agree": 0, "disagree": 0, "too_close_to_tell": 3}, "on_each_pair's_order": {"agree": 0, "disagree": 0, "too_close_to_tell": 3}}, "r²SCAN+rVV10 against rev-vdW-DF2": {"on_each_member's_sign": {"agree": 0, "disagree": 0, "too_close_to_tell": 3}, "on_each_pair's_order": {"agree": 0, "disagree": 0, "too_close_to_tell": 3}, "mean_difference": 0.0, "mean_absolute_difference_as_percent_of_the_mean_size": null, "mean_absolute_difference_in_changes_between_members_as_percent_of_their_mean_size": null}, "optB88-vdW against rev-vdW-DF2": {"on_each_member's_sign": {"agree": 0, "disagree": 0, "too_close_to_tell": 3}, "on_each_pair's_order": {"agree": 0, "disagree": 0, "too_close_to_tell": 3}, "mean_difference": 0.0, "mean_absolute_difference_as_percent_of_the_mean_size": null, "mean_absolute_difference_in_changes_between_members_as_percent_of_their_mean_size": null}, "RPBE against rev-vdW-DF2": {"on_each_member's_sign": {"agree": 0, "disagree": 0, "too_close_to_tell": 3}, "on_each_pair's_order": {"agree": 0, "disagree": 0, "too_close_to_tell": 3}, "mean_difference": 0.0, "mean_absolute_difference_as_percent_of_the_mean_size": null, "mean_absolute_difference_in_changes_between_members_as_percent_of_their_mean_size": null}}}]}